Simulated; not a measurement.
{"property": "nucleation of a metal on a surface: a small cluster, flat against heaped", "metal": "Fe", "atoms": 2, "substrate": "bare GaN(10-10)", "series": ["Fe clusters on bare GaN(10-10), by the number of atoms", "Clusters of 2 atoms on bare GaN(10-10), by the metal", "Clusters of 2 Fe atoms, by the substrate"], "slab": "The slab was cut from the bulk crystal, with 4 bilayers and a bare, relaxed back. The lowest 2 are held. Its cell has 96 atoms.", "method": "Plane-wave PAW DFT, with a dipole correction, a 2×2 k-mesh and 0.03 eV of Gaussian smearing, from which the energies are extrapolated to none. r²SCAN+rVV10 (cutoff 510 eV) chose the structures. PBEsol (510 eV) and rev-vdW-DF2 (510 eV) relaxed those again wherever they give a value, with no wider search. All are on r²SCAN+rVV10's lattice. HSE06+D3(BJ) (510 eV) gives single points on r²SCAN+rVV10's structures. In the DFT code each final energy had a search for lower electronic states with collinear spins, which doesn't try every magnetic order. There is no spin–orbit, zero-point or thermal term, and no vibrations were calculated. The free atom is in each method's lowest state, which needn't be the real atom's.", "search": "The learned potentials PET-MAD-S v1.6.0 and PET-OMat-S v1.0.0 (with D3) and a third one relaxed 350 random, grown and altered starts, and any that split or came within 4.3 Å of its periodic image was dropped. r²SCAN+rVV10 at 450 eV on a 1×1 k-mesh shifted off Γ began to relax 12 of their low structures, and went on with 6, of which 2 had the full settings. A potential also chose some of the relaxations' steps, but every structure here ends on DFT's own forces (at most 0.06 eV/Å, or 0.08 in the other relaxed methods).", "definitions": "A cluster is heaped if an atom sits on top of others, or stands over 1.2 Å above one and clearly further from the slab, so an upright one counts. Any other is called flat, and can be tilted, puckered or even three-dimensional. Either may be a saddle. One under which a bond of the slab has parted counts apart, as reacted. Reactions, alloying and defects weren't searched for. But for their difference, the energies are of the lower of flat and heaped, and a positive binding is a gain.", "known_errors": "This method missed our own marks against measurements. In r²SCAN+rVV10, dimers' binding on metals had a median error of 47% (0.09 eV; always guessing the measured median gives 34%), too strong in 6 of 14, with the right sign in 10 of 11 changes over 0.1 eV. Lone atoms' binding, nearly all on metals, had a median error of 26% (0.53 eV; always guessing the measured median gives 15%), too strong in 21 of 26, with the right sign in 48 of 62 changes over 0.1 eV. Whether the flat cluster of six is the lower gave the observed wetting in 50 of 59 pairs, and wrongly said 'wets' in 9 and 'does not wet' in 0, while guessing that metals alone are wetted gets 50. No nitride, silica or passivated face was among these. A search of twice the effort from another seed, on 25 random pairs of this sort, ended over 0.1 eV lower for 8 of 129 structures and as much higher for 1 (by at most 1.2 eV, or 11% of that one's binding against free atoms). It found 6 forms that the first hadn't, and missed 3. With a denser mesh (and a metal one layer thicker) or a wider sheet, the binding per atom of 12 clusters of four against free atoms moved by at most 0.09 eV (2%). Heaped less flat moved by at most 0.11 eV (10% of its mean size), but for one case whose new search missed the lowest heap, by 2.0 eV.", "doubts": ["Some of these results are doubtful; see the notes after them."], "energies_eV": {"binding per atom, against lone adatoms": {"r²SCAN+rVV10": 0.3, "PBEsol": 0.86, "rev-vdW-DF2": 0.71, "HSE06+D3(BJ)": -0.15}, "binding of the last atom, against a lone adatom": {"r²SCAN+rVV10": 0.59, "PBEsol": 1.73, "rev-vdW-DF2": 1.42, "HSE06+D3(BJ)": -0.29}, "energy per atom over the bulk metal": {"r²SCAN+rVV10": 1.72, "PBEsol": 1.95, "rev-vdW-DF2": 1.68}, "binding per atom, against free atoms": {"r²SCAN+rVV10": 3.17, "PBEsol": 3.71, "rev-vdW-DF2": 3.35, "HSE06+D3(BJ)": 2.4}}, "agreement_on_the_sign": {"binding per atom, against lone adatoms": "the methods disagree"}, "forms_not_found": {"heaped": "Of the heaped structures that r²SCAN+rVV10 followed, 4 became flat."}, "structures_in_r²SCAN+rVV10": {"surface_cell_ang": [[10.85, 0.0], [-4.94, 9.09]], "flat": {"shape": "a line", "raised_atoms": 0, "distances_between_neighbours_ang": [2.18], "each_atom's_nearest_in_the_slab_ang": ["N 1.95", "N 1.95"], "heights_over_the_clean_slab's_highest_atom_but_H_ang": [1.55, 1.55], "largest_move_of_a_slab_atom_but_H_ang": 0.36, "bader_charge_e": 0.68, "atoms'_Hirshfeld_moments_muB": [3.2, 3.2], "moment_of_the_cell_muB": 6.0, "highest_filled_and_lowest_empty_level_on_the_mesh_from_the_vacuum_eV": [-4.44, -3.42], "binding_within_the_cluster_lifted_off_and_frozen_eV": 1.78, "binding_of_that_frozen_cluster_to_the_slab_eV": 4.56, "distance_to_its_periodic_image_ang": 9.0, "atoms_from_its_middle_ang": ["Fe -0.96 -0.52 0.00", "Fe 0.96 0.52 0.00"], "nearest_slab_atoms_ang": ["N 1.94 -0.24 -1.51", "N -0.85 -1.76 -1.51", "Ga -2.34 1.11 -1.47", "Ga 0.34 2.57 -1.47", "Ga 0.23 -0.42 -2.50", "N -0.68 1.25 -2.54", "Ga 3.08 1.10 -2.38", "Ga -2.60 -1.98 -2.38"]}}, "states_in_HSE06+D3(BJ)": {"flat": {"moment_of_the_cell_muB": 6.0, "highest_filled_and_lowest_empty_level_on_the_mesh_from_the_vacuum_eV": [-4.57, -2.95]}, "clean slab": {"band_edges_from_the_vacuum_on_a_2x2_mesh_through_Gamma_eV": [-6.27, -3.46]}}, "lone_adatom": {"binding_against_the_free_atom_eV": {"r²SCAN+rVV10": 2.87, "PBEsol": 2.85, "rev-vdW-DF2": 2.64, "HSE06+D3(BJ)": 2.54}, "in_r²SCAN+rVV10": {"each_atom's_nearest_in_the_slab_ang": ["N 1.93"], "heights_over_the_clean_slab's_highest_atom_but_H_ang": [1.56], "largest_move_of_a_slab_atom_but_H_ang": 0.4, "bader_charge_e": 0.46, "atoms'_Hirshfeld_moments_muB": [3.8], "moment_of_the_cell_muB": 4.0, "highest_filled_and_lowest_empty_level_on_the_mesh_from_the_vacuum_eV": [-4.74, -3.52]}}, "free_atom's_unpaired_electrons": {"r²SCAN+rVV10": 4.0, "PBEsol": 4.0, "rev-vdW-DF2": 4.0, "HSE06+D3(BJ)": 4.0}, "bulk_metal_cohesive_energy_eV": {"r²SCAN+rVV10": 4.88, "PBEsol": 5.66, "rev-vdW-DF2": 5.03}, "clean_slab_in_r²SCAN+rVV10": {"band_edges_from_the_vacuum_on_a_2x2_mesh_through_Gamma_eV": [-5.87, -3.91]}, "notes_on_the_results": {"doubts": ["The lone adatom is only metastable. A separate search found one that stretches or opens a bond of the surface, and is more strongly bound by 0.94 eV in r²SCAN+rVV10 (25% of its binding)."]}, "run_times": ["relaxations with a learned potential, and not DFT, 5 runs (97 to 98 atoms): 1 to 8 s each on one shared H100.", "search for a cluster's structures on the learned potential PET-MAD-S v1.6.0, 2 runs (97 to 98 atoms): 176 to 314 s each on 8 vCPUs (AMD EPYC).", "search for a cluster's structures on the learned potential PET-OMat-S v1.0.0, 2 runs (97 to 98 atoms): 143 to 399 s each on 8 vCPUs (AMD EPYC).", "r²SCAN+rVV10 points of a first look at a cluster, in the DFT code, 9 runs (97 to 98 atoms): 10 to 14 s each on one H100.", "r²SCAN+rVV10 points of a first look at a cluster (first steps chosen on PET-MAD-S v1.6.0, corrected to them), in the DFT code, 2 runs (97 to 98 atoms): 19 to 22 s each on one H100.", "r²SCAN+rVV10 points of a first look at a cluster (first steps chosen on PET-OMat-S v1.0.0, corrected to them), in the DFT code, 9 runs (97 to 98 atoms): 17 to 25 s each on one H100.", "r²SCAN+rVV10 points that relax a cluster (first steps chosen on PET-OMat-S v1.0.0, corrected to them), in the DFT code, 6 runs (97 to 98 atoms): 14 to 76 s each on one H100.", "r²SCAN+rVV10 points that relax a cluster, in the DFT code, 3 runs (97 to 98 atoms): 9 to 10 s each on one H100.", "r²SCAN+rVV10 points that relax a cluster, with the search for lower states (first steps chosen on PET-OMat-S v1.0.0, corrected to them), in the DFT code (98 atoms): 36 s on one H100.", "r²SCAN+rVV10 points that relax a cluster, with the search for lower states, in the DFT code, 2 runs (97 to 98 atoms): 20 to 39 s each on one H100.", "PBEsol points that relax a cluster, with the search for lower states (first steps chosen on PET-OMat-S v1.0.0, corrected to them), in the DFT code (98 atoms): 35 s on one H100.", "rev-vdW-DF2 points that relax a cluster, with the search for lower states (first steps chosen on PET-OMat-S v1.0.0, corrected to them), in the DFT code (98 atoms): 38 s on one H100.", "HSE06+D3(BJ) single point of a cluster on its slab, with the search for lower states, in the DFT code, 2 runs (97 to 98 atoms): 125 to 140 s each on one H100.", "r²SCAN+rVV10 single points of a cluster lifted off its slab, with the search for lower states, in the DFT code (2 atoms): 21 s on one H100.", "r²SCAN+rVV10 relaxation of a clean slab (96 atoms): 117 s on 16 vCPUs (AMD EPYC).", "test of whether clusters break a slab's bonds, on the learned potential PET-MAD-S v1.6.0 (100 atoms): 119 s on 4 vCPUs (Intel Xeon).", "test of whether clusters break a slab's bonds, on the learned potential PET-OMat-S v1.0.0 (100 atoms): 132 s on 4 vCPUs (AMD EPYC).", "drawing of a cluster's random starts, 14 runs (97 to 102 atoms): 2 to 5 s each on 4 vCPUs (AMD EPYC, Intel Xeon).", "r²SCAN+rVV10 points that relax a cluster (first steps chosen on PET-MAD-S v1.6.0, corrected to them), in the DFT code (97 atoms): 27 s on one H100.", "PBEsol relaxation of a clean slab, 2 runs (96 atoms): 19 to 77 s each on 16 vCPUs (AMD EPYC).", "PBEsol points that relax a cluster, with the search for lower states, in the DFT code (97 atoms): 23 s on one H100.", "rev-vdW-DF2 relaxation of a clean slab, 2 runs (96 atoms): 31 to 127 s each on 16 vCPUs (AMD EPYC).", "rev-vdW-DF2 points that relax a cluster, with the search for lower states, in the DFT code (97 atoms): 26 s on one H100.", "r²SCAN+rVV10 single point of a clean slab, with the search for lower states, in the DFT code (96 atoms): 79 s on 16 vCPUs (AMD EPYC).", "r²SCAN+rVV10 states of a free atom in the DFT code (1 atoms): 74 s on 8 vCPUs (AMD EPYC).", "r²SCAN+rVV10 relaxation of a bulk metal in the DFT code (1 atoms): 10 s on 8 vCPUs (AMD EPYC).", "r²SCAN+rVV10 single point of a clean slab, for its band edges, in the DFT code (96 atoms): 9 s on one H200.", "PBEsol single point of a clean slab, with the search for lower states, in the DFT code (96 atoms): 59 s on 16 vCPUs (AMD EPYC).", "PBEsol states of a free atom in the DFT code (1 atoms): 42 s on 8 vCPUs (AMD EPYC).", "PBEsol relaxation of a bulk metal in the DFT code (1 atoms): 9 s on 8 vCPUs (AMD EPYC).", "rev-vdW-DF2 single point of a clean slab, with the search for lower states, in the DFT code (96 atoms): 70 s on 16 vCPUs (AMD EPYC).", "rev-vdW-DF2 states of a free atom in the DFT code (1 atoms): 270 s on 8 vCPUs (AMD EPYC).", "rev-vdW-DF2 relaxation of a bulk metal in the DFT code (1 atoms): 11 s on 8 vCPUs (AMD EPYC).", "HSE06+D3(BJ) single point of a clean slab, with the search for lower states, in the DFT code (96 atoms): 40 s on one H100.", "HSE06+D3(BJ) states of a free atom in the DFT code (1 atoms): 283 s on 8 vCPUs (Intel Xeon).", "HSE06+D3(BJ) single point of a clean slab, for its band edges, in the DFT code (96 atoms): 11 s on one H100."]}